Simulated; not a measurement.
{"formula": "La4Ni2Ag3", "space_group": "P2/m", "property": "Bader charges", "method": {"name": "r²SCAN, with Bader's analysis of the density", "program": "our DFT code", "known_error": "In our tests on over 100 crystals, our DFT code's and VASP's mean charges of an element differed by 0.01 e in the median, and by about 0.3 e at most, in perchlorates, where our DFT code's match a calculation with all the electrons."}, "notes": ["Sites are numbered by element in the order of the structure's list, and are given only where an element's atoms differ by 0.05 e or more.", "A Bader charge is not an oxidation state: in a salt it's usually smaller, and in an alloy it also counts how the atoms share the space.", "Our own script averages the atoms' charges, and gives any maximum of the density on a bond between two like atoms of a non-metal or metalloid to those atoms.", "Electrons between the atoms, as in an electride, count as an atom's unless the density has a maximum there."], "values": {"mean_charges_e": {"La": 1.26, "Ni": -0.98, "Ag": -1.02}, "charges_of_unlike_sites_e": {"La1": 1.17, "La2": 1.35}, "mean_basin_volumes_Å3": {"La": 23.9, "Ni": 18.8, "Ag": 28.7}}, "structure": {"cell": {"a": 7.474, "b": 3.781, "c": 8.117, "beta": 107.25}, "sites": [["La", "2m", 0.0808, 0, 0.7191], ["La", "2m", 0.3982, 0, 0.1984], ["Ni", "2n", 0.338, 0.5, 0.8978], ["Ag", "1b", 0, 0.5, 0], ["Ag", "2n", 0.3015, 0.5, 0.5116]], "relaxed_in": "r²SCAN", "starting_structure": "a guess, made by putting other elements into another crystal's structure, and relaxing or resizing it with learned potentials"}, "ground_state": {"method": "r²SCAN", "program": "our DFT code", "energy_above_hull_meV_per_atom": 0, "magnetic_order": "none"}, "run_times": {"this_property": ["Our DFT code, r²SCAN single point with Bader charges (9 atoms, 420 k-points): 20 s on 16 vCPUs (AMD EPYC)."]}}